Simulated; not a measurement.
{"formula": "LuYSi2O7", "space_group": "C2", "property": "elastic stiffness", "method": {"name": "r²SCAN, from the stresses under strains of about 1% with the atoms relaxed, at 0 K", "program": "dft", "known_error": "In our tests of r²SCAN on semiconductors and insulators without moments, the bulk modulus was typically 6% from the measured one (167 crystals), and the shear modulus 4%, mostly too high (57)."}, "notes": ["The constants are the independent ones, in Voigt's notation, with x along a and y in the plane of a and b.", "The first three moduli are a polycrystal's, as Hill's means of Reuss's and Voigt's bounds, and they give the sound speeds and the Debye temperature. The hydrostatic bulk modulus is a single crystal's, in the limit of zero pressure. The minimum conductivity is Cahill's estimate of what vibrations alone would carry in the same solid fully disordered, at high temperature, and isn't the crystal's.", "An elastically stable crystal can still have unstable vibrations.", "The remaining notes are on the crystal's structure and ground state.", "The gap in r²SCAN is typically 20 to 30% too narrow, by our tests."], "values": {"bulk_modulus_GPa": 153, "shear_modulus_GPa": 66.1, "young_modulus_GPa": 173, "poisson_ratio": 0.31, "elastically_stable": true, "elastic_constants_GPa": {"C11": 318, "C12": 93.4, "C13": 115, "C22": 209, "C23": 126, "C33": 216, "C44": 83.9, "C55": 89.9, "C66": 57.3, "C15": -21.1, "C25": 41.9, "C35": 15.3, "C46": 27.4}, "density_g_per_cm3": 5.11, "hydrostatic_bulk_modulus_GPa": 149, "bulk_modulus_bounds_GPa": [149, 157], "shear_modulus_bounds_GPa": [58.9, 73.4], "universal_anisotropy_index": 1.3, "bulk_over_shear_modulus": 2.31, "young_moduli_along_x_y_z_GPa": [236, 117, 127], "linear_compressibilities_along_x_y_z_per_TPa": [1.32, 3.2, 2.17], "longitudinal_sound_speed_km_per_s": 6.87, "transverse_sound_speed_km_per_s": 3.6, "mean_sound_speed_km_per_s": 4.03, "debye_temperature_K": 513, "minimum_lattice_thermal_conductivity_W_per_m_K": 1.4}, "structure": {"cell": {"a": 6.824, "b": 8.901, "c": 4.727, "beta": 101.89}, "sites": [["Lu", "2a", 0, 0, 0], ["Y", "2a", 0, 0.6134, 0], ["Si", "4c", 0.2187, 0.3104, 0.4125], ["O", "2b", 0, 0.3237, 0.5], ["O", "4c", 0.1183, 0.8086, 0.2849], ["O", "4c", 0.2288, 0.1581, 0.2237], ["O", "4c", 0.2428, 0.4585, 0.219]], "relaxed_in": "r²SCAN", "starting_structure": "a guess, made by putting other elements into another crystal's structure, and relaxing or resizing it with learned potentials"}, "ground_state": {"method": "r²SCAN", "program": "dft", "energy_above_hull_meV_per_atom": 0, "magnetic_order": "none"}, "run_times": {"this_property": ["r²SCAN relaxation in a fixed cell for the elastic constants, 9 runs (11 atoms, 144 k-points): from 11 s (2 steps) to 39 s (5 steps) on 16 vCPUs (Intel Xeon), summing to 3.1 min."]}}